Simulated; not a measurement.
{"formula": "Ba3Sr2Ti5O15", "space_group": "C2/m", "property": "the electronic and static permittivities, Born charges and optical vibrations at Γ", "method": {"name": "the dielectric response, starting from the crystal as relaxed in B3LYP", "program": "our DFT code", "run_in": "B3LYP", "by_quantity": ["birefringence: B3LYP, of the electrons alone, at long wavelengths; in size", "refractive index: B3LYP, of the electrons alone, at long wavelengths"], "in_general": "Perturbation theory gives the electronic permittivity and, except in most magnets, the Born charges. Where it can't take the ground state's functional, another stands in. Harmonic vibrations give the ions' part. Against measurements, r²SCAN's electronic permittivity was typically 5% off (HSE06's 2%), at worst 31% high or 66% low, and the top frequency 3%. Across 120 crystals, r²SCAN's static permittivity was typically 4% off below 20, and 21% above. Our DFT code gives the electrons' response and force constants. A repeat uses VASP. Our own scripts take slopes where runs give only forces or Berry phases, impose symmetry and sum rules, find the modes, and apply Gonze and Lee's formulas.", "caveats": ["Our DFT code calculated the response to a field and the vibrations at Γ by perturbation theory in B3LYP, for the relaxed crystal. The force constants come from a coarser k-mesh than usual, and are corrected by the change that r²SCAN shows between the two. The field's k-mesh was a little too coarse. So the response is corrected by two thirds of the change that r²SCAN shows from that mesh to a converged one, since HSE06's electronic permittivity changed by about that share in our tests.", "Those differ slightly, which adds to the error of any difference between the runs, and can by itself fail a check.", "The real crystal has Ba and Sr at random. This is an ordered model of it, in a supercell of five formula units, which isn't cubic."]}, "caution": "Some of these results are doubtful; see the notes after them.", "structure": {"cell": {"a": 16.886, "b": 5.634, "c": 6.901, "beta": 105.8}, "sites": [["Ba", "2a", 0, 0, 0], ["Ba", "4i", 0.4002, 0, 0.6017], ["Sr", "4i", 0.1995, 0, 0.8005], ["Ti", "2c", 0, 0, 0.5], ["Ti", "4i", 0.2012, 0, 0.2999], ["Ti", "4i", 0.3976, 0, 0.0995], ["O", "2b", 0, 0.5, 0], ["O", "4f", 0.25, 0.25, 0.5], ["O", "4i", 0.1006, 0, 0.3991], ["O", "4i", 0.2994, 0, 0.1993], ["O", "8j", 0.0523, 0.2475, 0.7001], ["O", "8j", 0.1533, 0.2505, 0.097]], "relaxed_in": "B3LYP", "starting_structure": "a guess, made by putting Sr on some of the Ba sites of a supercell of BaTiO3"}, "values": {"electronic_permittivity": 5.41, "static_permittivity": null, "refractive_index": 2.326, "birefringence": 0.003, "lowest_optical_vibration_at_Γ_in_cm⁻¹": -243, "highest_vibration_at_Γ_without_the_longitudinal_shift_in_cm⁻¹": 758, "highest_vibration_at_Γ_with_the_longitudinal_shift_in_cm⁻¹": 758}, "notes_on_the_results": {"notes": ["Our DFT code calculated the response to a field and the vibrations at Γ by perturbation theory in B3LYP, for the relaxed crystal. The force constants come from a coarser k-mesh than usual, and are corrected by the change that r²SCAN shows between the two. The field's k-mesh was a little too coarse. So the response is corrected by two thirds of the change that r²SCAN shows from that mesh to a converged one, since HSE06's electronic permittivity changed by about that share in our tests. Uncorrected, its mean is 5.35.", "Electronic permittivity ε∞, with the ions held: 5.41 along b, and from 5.40 to 5.42 in the plane of a and c, with a mean of 5.41. Well below the gap and above the vibrations, the mean gives a refractive index of 2.326, and the birefringence is 0.003.", "Born charges in e, as means over directions, with their range over an element's sites: Ba +2.70 to +2.71, Sr +2.54, Ti +7.02 to +7.10, O −3.27 to −3.21.", "The static permittivity is too unsure to count as a result. A vibration at Γ is imaginary, at 243i cm⁻¹, so in B3LYP the crystal would distort, unless zero-point motion or heat holds it. The ions' response holds only at a minimum. Moving the atoms along the vibration at 243i cm⁻¹ would lower the space group to Cm. From the electrons and the real vibrations alone, the static permittivity would be 7.68 along b, and from 7.68 to 7.97 in the plane of a and c, with a mean of 7.78.", "Optical vibrations at Γ, without the longitudinal shift, run from 243i to 758 cm⁻¹, and number 72. Other imaginary ones lie at 242i and 241i cm⁻¹. The lowest one's kinetic energy is 57% O and 43% Ti, and the highest one's 97% O. With the field that a long polar wave brings, the highest frequency in any direction is 758 cm⁻¹.", "By site, the lowest vibration's kinetic energy is 17% Ti3, 17% Ti2, 14% O3 and 10% O4."], "on_the_method": {"caveats": ["The static permittivity is too unsure to count as a result. A vibration at Γ is imaginary, at 243i cm⁻¹, so in B3LYP the crystal would distort, unless zero-point motion or heat holds it.", "Other imaginary ones lie at 242i and 241i cm⁻¹."]}}, "run_times": {"this_calculation": ["Our DFT code, B3LYP DFPT Γ-point phonons with their ground state (25 atoms, 15 k-points): 43 min on 16 vCPUs (AMD EPYC).", "Our DFT code, r²SCAN DFPT Γ-point phonons with their ground state, 2 runs (25 atoms): 23 s (15 k-points) and 93 s (48 k-points) on 16 vCPUs.", "Our DFT code, B3LYP single point (25 atoms, 16 k-points): 18 s on 16 vCPUs (AMD EPYC).", "Our DFT code, B3LYP DFPT permittivity and Born charges with their ground state (25 atoms, 16 k-points): 18 min on 16 vCPUs (Intel Xeon).", "Our DFT code, r²SCAN DFPT permittivity and Born charges with their ground state (25 atoms, 16 k-points): 2.0 min on 16 vCPUs (Intel Xeon).", "Our DFT code, r²SCAN DFPT permittivity and Born charges with their ground state (25 atoms, 48 k-points, further k-points of its own for the field's response): 37 s on 16 vCPUs (AMD EPYC).", "Together these used 18 vCPU-hours."]}}